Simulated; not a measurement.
{"material": "Fm-3m Co(100) on Pm-3m SrTiO₃(100)", "family": "metals on semiconductors and insulators", "design": {"substrate": "SrTiO3", "film": "Co Fm-3m", "fit": 1}, "method": "One abrupt interface between two stoichiometric slabs in vacuum, at 0 K, with the film strained to the substrate. Indices are on the axes of each space group's standard setting. Each crystal was relaxed beforehand in r²SCAN+rVV10 in VASP. The learned potential PET-MAD ranked its faces and endings, and with D3 chose the arrangement, and but for magnetic metals and some other magnets set the film's thinning and inner displacements and each slab's far face, which DFT holds as they are. r²SCAN+rVV10 in our DFT code (PAW, 480 eV, dipole correction) relaxed up to 6 Å on each side of the interface, and the same atoms of each slab alone, for up to three pairs of endings. The values are those of the pair with the highest work of separation less the cost of its two cuts, which is the potential's less what the bare slabs gain in DFT. Band edges are those of the unstrained bulk crystals in HSE06, plus any spin–orbit shift from r²SCAN in VASP, lined up by the atoms' potentials in each slab's middle, and followed to the interface along any field there.", "check_against_measurements": {"summary": "The barriers were compared with published measurements on 249 pairs, whatever face was measured and with a pair's two barriers related by its measured gap, and were 0.45 eV off for electrons and 0.53 for holes (root mean square), with the largest misses on wide gaps. Their differences between two substrates under one metal beat predicting none, though for electrons only narrowly without the gaps of over 5 eV, but those between two metals on one substrate didn't: they were 0.44 eV off against 0.38, though 70% of those measured at 0.2 eV or more had the right sign. The works were compared with those of 62 pairs, mostly from liquid drops on ceramics or glass and then raised by 28% (the median by which the solid metals' calculated surface energies exceed their liquids' measured surface tensions), and were 0.76 J/m² too high on average, most of all on nitrides, SiC and diamond, and their differences were worse than predicting none (1.04 against 0.54 J/m²). The dipole is unchecked. Where two metals' barriers were calculated to differ by 0.65 eV or more, the measured difference was typically a third of that, so a ranking of metals is the calculation's, and may not hold in real contacts. The 25 electron barriers that were calculated at 0.6 eV or less, with 1.5 eV or more for holes, were 0.5 eV too low on average. About a fifth of the library was added after this comparison: most of its magnets, ordered alloys and semimetals, every crystal of over 24 atoms, and those with Pr, Nd or a noble gas. Eleven electron barriers with those metals, seven of them Cr's, were then 0.77 eV off, or 0.43 without Cr on BN, which was 2.2 eV too low. Three more were stopped unfinished.", "properties": {"electron barrier": {"bar": "missed, with an error in a change of substrate of 0.63 eV, against a bar of 0.40 and 1.31 for predicting no change", "least_change_taken_as_resolved": "0.65 eV"}, "hole barrier": {"bar": "missed, with an error in a change of substrate of 0.80 eV, against a bar of 0.40 and 1.71 for predicting no change", "least_change_taken_as_resolved": "0.8 eV"}}, "failed": {"a barrier's change between two metals on one substrate": "an error of 0.44 eV, against a bar of 0.40 and 0.38 for predicting no change", "work of separation": "an error in a change of 1.04 J/m², against a bar of 0.45 and 0.54 for predicting no change"}}, "warnings": ["Nothing tests how far the two crystals would react in time, or whether this interface could be grown. Other faces, endings or oxygen contents can give very different values."], "caution": "Some of these results are doubtful; see the notes after them.", "substrate": {"formula": "SrTiO3", "space_group": "Pm-3m", "lattice_lengths_A": [3.902, 3.902, 3.902], "face": "(100)", "cells_in_the_ending": 1, "outer_planes_before_relaxing": "TiO₂, SrO at 2.0 Å", "on_the_relaxed_bare_face": "each element's outermost atom lies at a depth of 0.0 Å for O, 0.1 Å for Ti and 1.8 Å for Sr", "hse06_gap_eV": 3.34, "r2scan_rvv10_gap_without_spin_orbit_coupling_eV": 2.27, "spin_orbit_coupling_included": true, "bare_ionisation_energy_eV": 7.15, "bare_electron_affinity_eV": 3.82}, "film": {"formula": "Co", "space_group": "Fm-3m", "lattice_lengths_A": [3.502, 3.502, 3.502], "face": "(100)", "cells_in_the_ending": 1, "outer_planes_before_relaxing": "Co, Co at 1.8 Å", "note": "The lattice lengths are the unstrained crystal's, and the bare levels the strained film's.", "bare_work_function_eV": 4.48}, "fit": "5 cells of Co(100) on 2 of SrTiO₃(100), with [031] along [011], in 30.5 Å² and 85 atoms; the film is strained by −0.4% and −0.4% in the plane and +0.4% along its normal", "values": {"electron_barrier_eV": 0.42, "hole_barrier_eV": 2.91, "work_of_separation_J_per_m2": 1.92, "shortest_distance_across_A": 1.99, "interface_dipole_eV": 0.24}, "standard_errors": {"electron_barrier_eV": 0.2, "hole_barrier_eV": 0.2, "interface_dipole_eV": 0.2}, "definitions": {"electron_barrier_eV": "The substrate's conduction edge less the Fermi level.", "hole_barrier_eV": "The Fermi level less the substrate's valence edge.", "work_of_separation_J_per_m2": "The energy to part the interface into two relaxed slabs, with the film still strained.", "shortest_distance_across_A": "The shortest distance between an atom of the substrate and one of the film.", "interface_dipole_eV": "How far joining raises the film's levels against the substrate's, from where a common vacuum level puts them.", "standard_errors": "Rough allowances for tied endings, a field in a slab, charge in r²SCAN's bands or a semimetal's gap on the k-mesh. They aren't statistical, and leave out the method's own error."}, "search": ["the learned potential PET-MAD, with D3's dispersion, relaxed 32 placings of 2 pairs of endings, and has a work of separation of 2.10 J/m² for this one", "SrTiO₃ ends, before relaxing and in one cell of its face, in TiO₂, SrO at 2.0 Å", "the potential has no spin, and was given Ni in place of Co", "in the search, ferromagnetic Co kept its bulk's structure throughout"], "other_endings": ["in the same DFT with SrTiO₃ ending in SrO, TiO₂ at 2.0 Å, which ranks 1.04 J/m² behind: electron barrier 0.75 eV, hole barrier 2.59 eV, dipole +2.48 eV and work of separation 0.88 J/m², with a bare ionisation energy of 4.59 eV for SrTiO₃ and Co–O nearest across (its joined cell's furthest atom, of Sr, moved 0.25 Å)"], "bonding": "shortest distance across 1.99 Å (Co–O, the film's atom first); contacts within 1.17 times their covalent radii and 0.7 Å of both atoms' shortest: Co–O 13.1 per nm² at 1.99–2.00 Å, Co–Ti 3.3 per nm² at 2.34 Å", "structure": {"cell_A": [[3.902, 3.902, 0.0], [-3.902, 3.902, 0.0], [0.0, 0.0, 43.2]], "symbols": "Sr O Ti O O Sr O Ti O O Sr O Ti O O Sr O Ti O O Sr O Ti O O Sr O Ti O O Sr O Ti O O Sr O Ti O O Sr O Ti O O Sr O Ti O O Co Co Co Co Co Co Co Co Co Co Co Co Co Co Co Co Co Co Co Co Co Co Co Co Co Co Co Co Co Co Co Co Co Co Co", "substrate_atoms": 50, "positions_from_the_learned_potential_A": [[-3.9, 3.9, 6.77], [-1.95, 5.85, 6.56], [1.95, 1.95, 8.46], [-0.0, 1.95, 8.51], [-1.95, 3.9, 8.51], [-3.9, 3.9, 10.52], [-1.95, 5.85, 10.47], [1.95, 1.95, 12.41], [-0.0, 1.95, 12.41], [-1.95, 3.9, 12.41], [0.0, 0.0, 14.36], [1.95, 1.95, 14.36], [1.95, 1.95, 16.31], [-0.0, 1.95, 16.31], [-1.95, 3.9, 16.31], [0.0, 0.0, 18.26], [1.95, 1.95, 18.26], [1.94, 1.95, 20.2], [0.01, 2.02, 20.21], [-2.01, 3.9, 20.21], [3.9, 3.9, 22.12], [-1.95, 5.85, 22.18], [-1.95, 5.85, 24.14], [0.03, 1.52, 24.2], [-1.51, 3.93, 24.2], [0.0, 3.9, 6.77], [1.95, 5.85, 6.56], [-1.95, 1.95, 8.46], [-0.0, 5.85, 8.51], [1.95, 3.9, 8.51], [0.0, 3.9, 10.52], [1.95, 5.85, 10.47], [1.95, 5.85, 12.41], [-0.0, 5.85, 12.41], [1.95, 3.9, 12.41], [-0.0, 3.9, 14.36], [1.95, 5.85, 14.36], [1.95, 5.85, 16.31], [-0.0, 5.85, 16.31], [1.95, 3.9, 16.31], [-0.0, 3.9, 18.26], [1.95, 5.85, 18.26], [1.94, 5.85, 20.17], [0.01, 5.79, 20.21], [2.02, 3.9, 20.21], [-0.0, 3.89, 22.12], [-1.94, 1.96, 22.15], [1.94, 5.85, 24.06], [-0.01, 6.3, 24.2], [1.52, 3.89, 24.19], [-1.94, 1.96, 36.64], [2.75, 4.3, 34.88], [-1.94, 1.96, 33.12], [2.75, 4.3, 31.36], [-1.94, 1.96, 29.61], [2.75, 4.3, 27.85], [-1.94, 1.96, 26.09], [0.4, 1.18, 36.64], [-2.72, 3.52, 34.88], [0.4, 1.18, 33.12], [-2.72, 3.52, 31.36], [0.4, 1.18, 29.61], [-2.72, 3.52, 27.85], [0.4, 1.18, 26.09], [1.19, 3.52, 36.64], [-1.94, 5.86, 34.88], [1.19, 3.52, 33.12], [-1.94, 5.86, 31.36], [1.19, 3.52, 29.61], [-1.94, 5.86, 27.85], [1.19, 3.52, 26.09], [-0.38, 6.64, 36.64], [0.4, 5.08, 34.88], [-0.38, 6.64, 33.12], [0.4, 5.08, 31.36], [-0.38, 6.64, 29.61], [0.4, 5.08, 27.85], [-0.38, 6.64, 26.09], [-1.16, 4.3, 36.64], [-0.38, 2.74, 34.88], [-1.16, 4.3, 33.12], [-0.38, 2.74, 31.36], [-1.16, 4.3, 29.61], [-0.38, 2.74, 27.85], [-1.16, 4.3, 26.09]], "relaxed_positions_A": [[-3.9, 3.9, 6.77], [-1.95, 5.85, 6.56], [1.95, 1.95, 8.46], [-0.0, 1.95, 8.51], [-1.95, 3.9, 8.51], [-3.9, 3.9, 10.52], [-1.95, 5.85, 10.47], [1.95, 1.95, 12.41], [0.0, 1.95, 12.41], [-1.95, 3.9, 12.41], [0.0, 0.0, 14.36], [1.95, 1.95, 14.36], [1.95, 1.95, 16.31], [0.0, 1.95, 16.31], [-1.95, 3.9, 16.31], [0.0, 0.0, 18.26], [1.95, 1.95, 18.26], [1.95, 1.95, 20.19], [0.0, 2.03, 20.2], [-2.03, 3.9, 20.2], [3.9, 3.9, 22.13], [-1.95, 5.85, 22.15], [-1.95, 5.85, 24.05], [0.02, 1.56, 24.13], [-1.55, 3.92, 24.13], [0.0, 3.9, 6.77], [1.95, 5.85, 6.56], [-1.95, 1.95, 8.46], [-0.0, 5.85, 8.51], [1.95, 3.9, 8.51], [0.0, 3.9, 10.52], [1.95, 5.85, 10.47], [1.95, 5.85, 12.41], [0.0, 5.85, 12.41], [1.95, 3.9, 12.41], [0.0, 3.9, 14.36], [1.95, 5.85, 14.36], [1.95, 5.85, 16.31], [0.0, 5.85, 16.31], [1.95, 3.9, 16.31], [0.0, 3.9, 18.26], [1.95, 5.85, 18.26], [1.95, 5.85, 20.22], [0.0, 5.78, 20.21], [2.03, 3.9, 20.21], [-0.0, 3.9, 22.13], [-1.94, 1.96, 22.17], [1.95, 5.85, 24.15], [-0.01, 6.25, 24.13], [1.56, 3.89, 24.13], [-1.94, 1.96, 36.66], [2.74, 4.3, 34.9], [-1.94, 1.96, 33.14], [2.74, 4.3, 31.38], [-1.94, 1.96, 29.6], [2.77, 4.23, 27.9], [-1.94, 1.96, 26.49], [0.4, 1.18, 36.66], [-2.72, 3.52, 34.9], [0.4, 1.18, 33.14], [-2.72, 3.52, 31.38], [0.41, 1.19, 29.64], [-2.75, 3.59, 27.9], [0.29, 1.27, 26.08], [1.18, 3.52, 36.66], [-1.94, 5.86, 34.9], [1.18, 3.52, 33.14], [-1.94, 5.86, 31.38], [1.2, 3.52, 29.64], [-1.94, 5.86, 27.8], [1.27, 3.63, 26.08], [-0.38, 6.64, 36.66], [0.4, 5.08, 34.9], [-0.38, 6.64, 33.14], [0.4, 5.08, 31.38], [-0.38, 6.63, 29.64], [0.34, 5.05, 27.9], [-0.27, 6.55, 26.08], [-1.16, 4.3, 36.66], [-0.38, 2.74, 34.9], [-1.16, 4.3, 33.14], [-0.38, 2.74, 31.38], [-1.17, 4.3, 29.64], [-0.31, 2.77, 27.9], [-1.25, 4.19, 26.08]], "largest_force_eV_per_A": 0.031}, "notes_on_the_results": {"known_limit": "Against measurements of liquid metals on crystals with a gap, this method's works of separation did worse than predicting no change. They are those of ideal, clean faces, and can be many times the measured ones, above all on diamond, SiC and nitrides. ", "warnings": ["The Fermi level has reached r²SCAN's own conduction band, whose carriers hold it back, so the barriers are less sure. The edges are read just behind the relaxed atoms."]}, "run_times": ["structure search with the learned potential PET-MAD and D3 (85 atoms): 190 s on 16 vCPUs (AMD EPYC).", "r²SCAN+rVV10 potentials and edges of a bulk crystal in our DFT code (5 atoms): 4 s on 16 vCPUs (AMD EPYC).", "HSE06 band edges of a bulk crystal in our DFT code (5 atoms): 5 s on 16 vCPUs (Intel Xeon).", "r²SCAN+rVV10 relaxation of a slab in our DFT code, 5 runs (35 to 85 atoms): 42 to 2,799 s each on 16 vCPUs (AMD EPYC, Intel Xeon).", "r²SCAN+rVV10 single point of a slab in our DFT code, 5 runs (35 to 85 atoms): 21 to 701 s each on 16 vCPUs (AMD EPYC, Intel Xeon)."]}